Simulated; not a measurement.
{"film": "amorphous In–Ga–Zn oxide (In:Ga:Zn = 3:1:1)", "defect": "one added F", "series": "Added F atoms in amorphous In–Ga–Zn oxide (In:Ga:Zn = 3:1:1), from site to site", "method": "Plane-wave PAW DFT in our DFT code, at the one k-point (¼, ¼, ¼) and at the film's own fixed lattice. r²SCAN found the structures, with the middle of a smooth cutoff at 330 eV in the searches and then at 540 eV. HSE06, DD-PBE0 and HISS are single points at those structures, at 510 eV. DD-PBE0 has 1/ε∞ = 0.26 of exact exchange, by the film's calculated ε∞, and HISS is a double range-separated hybrid. An even number of electrons was relaxed without spin, and then tested for a lower magnetic state in r²SCAN, but not in the hybrids. \"HSE06, relaxed\" is no single point, but has each structure converged again in HSE06. At each charge DFT relaxed starting structures about the site. Where a first round of those gave a form of the wanted sort, with an even number of electrons, a learned potential proposed more. The lowest form of that sort was taken, which needn't be the lowest in the cell. Where hops were searched, it then settled, step by step, into any lower minimum that it reaches with its charge kept, either over less than 0.2 eV or, if that minimum is no hop away, by a way no higher than its lowest hop. The film wasn't annealed about it. Only the ion F⁻ was searched, between the film's atoms or in the place of an O that it pushes out. The first starts lay within about 3.5 Å of the chosen O, and were followed wherever they relaxed to. A hop moves the defect by over 1.5 Å, or changes which anions are bonded to each other. It keeps its charge all the way, and in r²SCAN has a barrier back of at least 0.15 eV. Ways on which the charge leaves for a band weren't aimed at, and don't count. A move of under 2.5 Å counts only if the ion both loses a metal and gains one. Changing places with an O was hardly searched. A hop may only cross the void that it's in, and leaving that can take several times as much, so the lowest doesn't show how mobile it is. A hop's barrier is r²SCAN's highest saddle over the start, with no zero-point energy or correction for images. Where it has several, those within 0.1 eV of that one were tested too, and some lower ones, as where its prefactor is large. Its rate adds the waiting time over any of them that lengthens the wait by a quarter or more in some method. An untested one may still be the slowest. A rate is along that one way, and counts no time in any minimum but the start. A hop's end may fall further. A single hop may be undone, so these aren't the activation energies of diffusion. Climbing-image nudged elastic bands (NEBs) ran towards the likeliest neighbouring minima. A saddle was sought at each hump, and any that converged was relaxed down both sides, until saddles, or NEBs with no hump, joined the two ends, or a few rounds had run. The lowest hops found are given, with each sort of end in turn. Rates are from harmonic transition-state theory with quantum modes and no thermal expansion, times Skodje and Truhlar's tunnelling factor for a parabolic barrier. A prefactor is one saddle's rate divided by exp(−barrier/kT), so it includes the zero-point energy, which the barrier leaves out. Every method's rate has r²SCAN's prefactor, in which any other mode within 15 cm⁻¹ of zero counts as 15. The modes are the whole cell's, at the lower cutoff. Structures and charges are r²SCAN's. A way that was still unjoined after a few rounds of NEBs was dropped, unless those put it under every joined hop, in which case more were run. In, Ga and Zn count as bonded to O, F or N within 2.65, 2.35 and 2.5 Å, and to Cl within 0.35 more. Two anions are bonded within 2.1 Å, or 2.3 with Cl. A metal's count of O leaves out an added O₂. Its bond to O is broken or made if it passes that length by 0.15 Å on both sides.", "film's_making": "The film is modelled by 8 cubic, periodic and stoichiometric cells of 168 atoms, with no surface and no hydrogen of their own. A learned potential cooled each from a melt, at 10 K/ps from 1,900 to 700 K, at no pressure. r²SCAN relaxed the cells to zero pressure, though a cube keeps a shear stress of about 1 GPa, and aged them: it put a vacancy (neutral, and +2) or a proton at each O, or a hydride beside each metal atom, relaxed, undid that and relaxed again, and kept any form that was over 0.04 eV lower with no O–O or metal–metal bond. A wider search can still find lower ones. A sputtered or ALD film isn't made so, and its structure may differ.", "known_errors": "At 14 sites of seven such defects in two compositions, r²SCAN's search was repeated with about twice the starts and paths. Two, of F and Cl in an O's place, found lower starts and hadn't ended. Of the others' 14 lowest barriers, eight stayed within 0.05 eV, and six fell, by 3 to 23%, so a lower hop is often missed. Converged again in cells four times as large, in r²SCAN at the lower cutoff, 13 barriers moved by 0.06 eV (root mean square; 4% of their mean), and one of them by about 20%. Another, which moves 26 atoms, didn't converge there. At the same structures, 94 r²SCAN barriers, none of them O₂'s, differed in VASP by 0.05 eV (root mean square; 4% of their mean), and the oxide ion's by 9%. Against the RPA at the same structures, 131 barriers of F, Cl, N₂ and the oxide ion differed by 8% in r²SCAN, 4% in HSE06, 5% in DD-PBE0 and 14% in HISS (root mean squares, over their mean of 1.3 eV). These defects' prefactors weren't tested, and nor was the harmonic approximation.", "lab_check": "We know of no measured barrier or rate that is surely this defect's, so these values are unchecked.", "cell": {"atoms": "In42 Ga14 Zn14 O98", "side_Å": 13.04, "film's_density_g/cm³": 6.27}, "site": "cell 6, site 71, an O that was chosen at random, apart from its cell's others", "charges": [{"charge": "−1", "start": {"it_is": "a fluoride ion", "its_anions": [{"atom": "F", "its_metals_(and_how_many_O_each_has)": "In at 2.24 Å (5 O), In at 2.43 Å (6 O), In at 2.49 Å (4 O)", "Bader_charge_e": -0.82}]}, "search": "21 relaxations at neighbouring places, 23 NEBs and 29 saddles, some of which may be the same", "hops": [{"hop": "F moves to another place", "its_move_Å": 2.85, "its_metals": {"kept": "In2", "lost": "In", "gained": "In"}, "saddles_on_the_way": 1, "film's_change": {"furthest_move": "F by 2.85 Å", "move_over_0.5_Å": "1 F and 2 O", "bonds_broken": "1 In–O", "bonds_made": "1 In–O and 1 Ga–O"}, "saddle": {"its_unstable_mode_moves_most": "F", "its_anions": [{"atom": "F", "its_metals_(and_how_many_O_each_has)": "In at 2.17 Å (5 O), In at 2.33 Å (5 O), In at 2.34 Å (5 O)", "Bader_charge_e": -0.81}], "atoms_within_3.5_Å_of_the_moving_F_xyz": "F 0.00 0.00 0.00; In 0.78 2.03 0.08; In -0.61 -2.25 -0.16; In 0.09 -0.25 -2.33; O -0.94 1.79 1.40; O 1.30 -1.80 -1.11; O 1.59 1.04 -1.70; O -1.30 -1.53 1.78; O -1.66 -1.29 -1.67; In 2.93 -0.53 -0.46; In -1.28 0.47 2.93; O 2.82 1.46 0.73; O 2.75 -1.31 1.47", "imaginary_wavenumber_cm⁻¹": 76}, "end": {"it_is": "a fluoride ion", "its_anions": [{"atom": "F", "its_metals_(and_how_many_O_each_has)": "In at 2.17 Å (4 O), In at 2.36 Å (5 O), In at 2.39 Å (5 O)", "Bader_charge_e": -0.81}]}, "end_over_the_start_eV": {"r²SCAN": 0.12, "HSE06": 0.17, "DD-PBE0": 0.18, "HISS": 0.25, "HSE06, relaxed": 0.19}, "barrier_eV": {"r²SCAN": 0.76, "HSE06": 0.9, "DD-PBE0": 0.91, "HISS": 1.09, "HSE06, relaxed": 0.92}, "barrier's_range_across_methods": {"eV": 0.33, "percent_of_their_mean": 36}, "zero-point_change_eV": -0.05, "rates": {"100 °C": {"prefactor_THz": 3.8, "log10_of_the_rate_per_second": {"r²SCAN": 2.3, "HSE06": 0.4, "DD-PBE0": 0.3, "HISS": -2.2, "HSE06, relaxed": 0.1}, "range_in_decades": 4.5}, "250 °C": {"prefactor_THz": 2.9, "log10_of_the_rate_per_second": {"r²SCAN": 5.1, "HSE06": 3.8, "DD-PBE0": 3.7, "HISS": 1.9, "HSE06, relaxed": 3.6}, "range_in_decades": 3.2}, "400 °C": {"prefactor_THz": 2.6, "log10_of_the_rate_per_second": {"r²SCAN": 6.7, "HSE06": 5.7, "DD-PBE0": 5.6, "HISS": 4.2, "HSE06, relaxed": 5.5}, "range_in_decades": 2.5}}}, {"hop": "F moves to another place", "its_move_Å": 2.9, "its_metals": {"kept": "In", "lost": "In2", "gained": "In"}, "saddles_on_the_way": 2, "film's_change": {"furthest_move": "F by 2.90 Å", "move_over_0.5_Å": "1 F, 3 O and 1 In", "bonds_broken": "2 In–O, 1 Ga–O and 1 Zn–O", "bonds_made": "2 In–O and 1 Zn–O"}, "saddle": {"its_unstable_mode_moves_most": "F", "its_anions": [{"atom": "F", "its_metals_(and_how_many_O_each_has)": "In at 2.02 Å (4 O), In at 2.08 Å (5 O), In at 2.44 Å (5 O)", "Bader_charge_e": -0.8}], "atoms_within_3.5_Å_of_the_moving_F_xyz": "F 0.00 0.00 0.00; In -0.19 -2.01 0.12; In -0.16 1.97 0.65; O 1.36 1.87 -0.70; In 1.56 0.20 -1.87; O 1.15 -1.79 -1.42; O -2.08 1.64 -0.15; O -2.23 -1.52 -0.04; O -1.12 0.88 2.38; O 2.27 -0.99 1.90; In -2.93 0.03 -1.25", "imaginary_wavenumber_cm⁻¹": 113}, "end": {"it_is": "a fluoride ion", "its_anions": [{"atom": "F", "its_metals_(and_how_many_O_each_has)": "In at 2.04 Å (4 O), In at 2.15 Å (5 O)", "Bader_charge_e": -0.78}]}, "end_over_the_start_eV": {"r²SCAN": 0.89, "HSE06": 0.96, "DD-PBE0": 0.96, "HISS": 1.01, "HSE06, relaxed": 0.98}, "barrier_eV": {"r²SCAN": 1.55, "HSE06": 1.54, "DD-PBE0": 1.53, "HISS": 1.48, "HSE06, relaxed": 1.54}, "barrier's_range_across_methods": {"eV": 0.07, "percent_of_their_mean": 5}, "zero-point_change_eV": 0.03, "rates": {"100 °C": {"prefactor_THz": 1.9, "log10_of_the_rate_per_second": {"r²SCAN": -8.7, "HSE06": -8.5, "DD-PBE0": -8.4, "HISS": -7.7, "HSE06, relaxed": -8.5}, "range_in_decades": 0.9}, "250 °C": {"prefactor_THz": 2.2, "log10_of_the_rate_per_second": {"r²SCAN": -2.6, "HSE06": -2.5, "DD-PBE0": -2.4, "HISS": -1.9, "HSE06, relaxed": -2.5}, "range_in_decades": 0.7}, "400 °C": {"prefactor_THz": 2.4, "log10_of_the_rate_per_second": {"r²SCAN": 0.8, "HSE06": 0.9, "DD-PBE0": 0.9, "HISS": 1.3, "HSE06, relaxed": 0.9}, "range_in_decades": 0.5}}}], "barriers_of_the_other_hops_that_were_found,_in_r²SCAN_at_the_lower_cutoff_eV": [1.66, 1.69, 1.89, 1.97]}], "note_on_the_runs": "A run of rough relaxations has up to four, with the time of all and the steps of the longest.", "run_times": ["rough r²SCAN relaxations of a search, in our DFT code, 6 runs (169 atoms): 217 to 2,126 s each on 4 vCPUs (Intel Xeon).", "rough r²SCAN bands, with their saddles and descents, in our DFT code, 23 runs (169 atoms): 221 to 5,810 s each on 4 vCPUs (AMD EPYC, Intel Xeon).", "r²SCAN saddle search and single point, in our DFT code, 2 runs (169 atoms): 397 to 673 s each on 8 vCPUs (Intel Xeon).", "single points in HSE06, DD-PBE0, HISS, with the search for lower states, in our DFT code, 4 runs (169 atoms): 38 to 49 s each on one H100.", "HSE06 saddle search and single point, in our DFT code, 2 runs (169 atoms): 32 to 40 s each on one H100.", "r²SCAN relaxation and single point, in our DFT code, 2 runs (169 atoms): 204 to 690 s each on 8 vCPUs (AMD EPYC, Intel Xeon).", "HSE06 relaxation and single point, in our DFT code, 2 runs (169 atoms): 22 to 23 s each on one H100.", "the whole cell's rough r²SCAN force constants, by finite differences, in our DFT code, 3 runs (169 atoms): 210 to 223 s each on one H100."]}